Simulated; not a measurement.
{"series": "Core-level shifts of the host's atoms around a guest on a site of Si next to a vacancy of N in orthorhombic Si₂N₂O", "what_changes": "the guest and the charge, and with them at times the shape or the kind of site", "about": "These values are gathered from the members' own records, and the series may have further members that aren't given here. A pair of members is compared in the methods that have both. The methods disagree on it if two put it in opposite orders, each by more than any stated margin, and it's otherwise too close to tell if one is within that margin. Signs are counted likewise. A percentage is null where the mean size is within the margin. Agreement between methods doesn't show that they're right.", "quantities": [{"quantity": "the N 1s shift of any N that is bonded to H, or else of the defect's own N, or else of the one whose bonds it changes most, or if our count of bonds finds none, of the one within 5.5 Å that has the largest initial-state shift, against its own site in the perfect crystal (or, if it's on none, the mean of the sites), in eV", "methods_and_checks": ["Each is a ΔSCF shift in VASP, with a whole core hole, on r²SCAN's structure in a cell of 160 sites, and is positive for a higher binding energy. A small v is a vacancy. This method missed its lab check: r²SCAN's shifts of hosts' atoms were a mean 56% off those measured for the same bonds at surfaces, at interfaces and in films, mostly too large at charged defects and too small at neutral ones, and its shifts of guests were 89% off. That of Si–H in silicon had the wrong sign, and no metal's line was checked."], "members": [{"member": "Al_Si–v_N(0)", "note": "The N is on or near a site of its own, 1.8 Å from the nearest part of the defect, and has 2 Si at 1.69 to 1.70 Å and 1 Al at 1.78 Å.", "r²SCAN": -0.61, "HSE06": -0.6, "PBEsol": -0.59}, {"member": "B_Si–v_N(0)", "note": "The N is on or near a site of its own, 1.5 Å from the nearest part of the defect, and has 1 B at 1.46 Å and 2 Si at 1.74 Å.", "r²SCAN": 0.26, "HSE06": 0.26, "PBEsol": 0.25}], "agreement": {"margin": 0.1, "all methods": {"on_each_member's_sign": {"agree": 2, "disagree": 0}, "on_each_pair's_order": {"agree": 1, "disagree": 0}}, "HSE06 against r²SCAN": {"on_each_member's_sign": {"agree": 2, "disagree": 0}, "on_each_pair's_order": {"agree": 1, "disagree": 0}, "mean_difference": 0.005, "mean_absolute_difference_as_percent_of_the_mean_size": 1.1, "mean_absolute_difference_in_changes_between_members_as_percent_of_their_mean_size": 1.1}, "PBEsol against r²SCAN": {"on_each_member's_sign": {"agree": 2, "disagree": 0}, "on_each_pair's_order": {"agree": 1, "disagree": 0}, "mean_difference": 0.005, "mean_absolute_difference_as_percent_of_the_mean_size": 3.4, "mean_absolute_difference_in_changes_between_members_as_percent_of_their_mean_size": 3.4}}}, {"quantity": "the O 1s shift of any O that is bonded to H, or else of the defect's own O, or else of the one whose bonds it changes most, or if our count of bonds finds none, of the one within 5.5 Å that has the largest initial-state shift, against its own site in the perfect crystal (or, if it's on none, the mean of the sites), in eV", "methods_and_checks": ["Each is a ΔSCF shift in VASP, with a whole core hole, on r²SCAN's structure in a cell of 160 sites, and is positive for a higher binding energy. A small v is a vacancy. This method missed its lab check: r²SCAN's shifts of hosts' atoms were a mean 56% off those measured for the same bonds at surfaces, at interfaces and in films, mostly too large at charged defects and too small at neutral ones, and its shifts of guests were 89% off. That of Si–H in silicon had the wrong sign, and no metal's line was checked."], "members": [{"member": "Al_Si–v_N(0)", "note": "The O is on or near a site of its own, 1.7 Å from the nearest part of the defect, and has 1 Si at 1.61 Å and 1 Al at 1.67 Å. Another O's initial-state shift in r²SCAN is the other way, +0.33 eV against this one's -0.53.", "r²SCAN": -0.64, "HSE06": -0.64, "PBEsol": -0.63}, {"member": "B_Si–v_N(0)", "note": "The O is on or near a site of its own, 1.4 Å from the nearest part of the defect, and has 1 B at 1.38 Å and 1 Si at 1.65 Å.", "r²SCAN": 0.27, "HSE06": 0.29, "PBEsol": 0.26}], "agreement": {"margin": 0.1, "all methods": {"on_each_member's_sign": {"agree": 2, "disagree": 0}, "on_each_pair's_order": {"agree": 1, "disagree": 0}}, "HSE06 against r²SCAN": {"on_each_member's_sign": {"agree": 2, "disagree": 0}, "on_each_pair's_order": {"agree": 1, "disagree": 0}, "mean_difference": 0.01, "mean_absolute_difference_as_percent_of_the_mean_size": 2.2, "mean_absolute_difference_in_changes_between_members_as_percent_of_their_mean_size": 2.2}, "PBEsol against r²SCAN": {"on_each_member's_sign": {"agree": 2, "disagree": 0}, "on_each_pair's_order": {"agree": 1, "disagree": 0}, "mean_difference": 0.0, "mean_absolute_difference_as_percent_of_the_mean_size": 2.2, "mean_absolute_difference_in_changes_between_members_as_percent_of_their_mean_size": 2.2}}}]}